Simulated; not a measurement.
{"formula": "Hf2Mn5B4", "space_group": "Fmmm", "property": "plasma frequency and Fermi velocity", "method": {"name": "r²SCAN", "program": "The DFT code and BoltzTraP2 26.3.1", "known_error": "In our tests on 28 metals, its plasma frequencies missed the measured ones by 13% in the median and were mostly too high, most of all in the magnets Fe and FeSn, at 1.7 and 2.6 times the measured."}, "notes": ["BoltzTraP2 interpolated the bands from 160 irreducible k-points. The sums over the Fermi surface are at 300 K, without spin–orbit coupling. The plasma frequency is Drude's, unscreened. All electrons are taken to have one mean free path λ, which isn't calculated. Correlations that make electrons heavier are left out.", "These are the figures of the magnetic order that is given, and can change much with that order.", "The remaining notes are on the crystal's structure and ground state.", "r²SCAN can give a metal moments that are too large, or that the real one lacks, and can choose the wrong order."], "caution": "The crystal's structure or ground state is in some doubt; see the notes after the results.", "structure": {"cell": {"a": 4.797, "b": 9.144, "c": 11.309}, "sites": [["Hf", "8i", 0, 0, 0.3582], ["Mn", "4a", 0, 0, 0], ["Mn", "8e", 0.25, 0.25, 0], ["Mn", "8f", 0.25, 0.25, 0.25], ["B", "16m", 0, 0.1162, 0.1461]], "relaxed_in": "r²SCAN", "starting_structure": "a guess, made by putting other elements into a known structure and scaling its cell"}, "values": {"plasma_frequency_eV": 2.46, "rms_fermi_velocity_1e5_m_per_s": 2.3, "resistivity_times_mean_free_path_1e-16_ohm_m2": 21.1, "lowest_plasma_frequency_eV": 1.8, "highest_plasma_frequency_eV": 3.2, "resistivity_times_mean_free_path_along_best_axis_1e-16_ohm_m2": 14.1, "resistivity_times_mean_free_path_along_worst_axis_1e-16_ohm_m2": 34.1}, "ground_state": {"method": "r²SCAN", "program": "dft", "energy_above_hull_meV_per_atom": 227, "magnetic_order": "antiferromagnetic"}, "notes_on_the_results": {"notes": ["The plasma frequency is 3.20 eV along a, 2.15 along b and 1.80 along c, with a root mean square of 2.46. On their own k-mesh, these sums have 0.49 states per eV and atom at the Fermi level.", "The resistivity times λ is 14.1 × 10⁻¹⁶ Ω m² along a, 23.8 along b and 34.1 along c, with a harmonic mean of 21.1.", "The remaining notes are on the crystal's structure and ground state.", "The crystal's relaxation moved far from the starting structure."]}, "run_times": {"this_property": ["r²SCAN single point with band energies, 3 runs (22 atoms, 360 k-points, spin-polarised): from 39 s (bands at 72 k-points) to 1.9 min (bands at 320 k-points) on 16 vCPUs (AMD EPYC), summing to 3.5 min.", "BoltzTraP2, band interpolation and Boltzmann transport, 2 runs (22 atoms, 16 bands): 5 s (72 irreducible k-points) and 5 s (160 irreducible k-points) on 4 vCPUs (AMD EPYC).", "Together these used 57 vCPU-minutes."]}}